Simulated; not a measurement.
{"formula": "VWB2", "space_group": "Amm2", "property": "plasma frequency and Fermi velocity", "method": {"name": "r²SCAN", "program": "The DFT code and BoltzTraP2 26.3.1", "known_error": "In our tests on 28 metals, its plasma frequencies missed the measured ones by 13% in the median and were mostly too high, most of all in the magnets Fe and FeSn, at 1.7 and 2.6 times the measured."}, "notes": ["BoltzTraP2 interpolated the bands from 808 irreducible k-points. The sums over the Fermi surface are at 300 K, without spin–orbit coupling. The plasma frequency is Drude's, unscreened. All electrons are taken to have one mean free path λ, which isn't calculated. Correlations that make electrons heavier are left out."], "values": {"plasma_frequency_eV": 5.72, "rms_fermi_velocity_1e5_m_per_s": 5.32, "resistivity_times_mean_free_path_1e-16_ohm_m2": 8.67, "lowest_plasma_frequency_eV": 4.93, "highest_plasma_frequency_eV": 6.2, "resistivity_times_mean_free_path_along_best_axis_1e-16_ohm_m2": 7.48, "resistivity_times_mean_free_path_along_worst_axis_1e-16_ohm_m2": 11.5}, "structure": {"cell": {"a": 3.026, "b": 3.106, "c": 8.222}, "sites": [["V", "2a", 0, 0, 0], ["W", "2b", 0.5, 0, 0.292], ["B", "2a", 0, 0, 0.7026], ["B", "2b", 0.5, 0, 0.5786]], "relaxed_in": "r²SCAN", "starting_structure": "a guess, made by putting other elements into another crystal's structure, and relaxing or resizing it with learned potentials"}, "ground_state": {"method": "r²SCAN", "program": "dft", "energy_above_hull_meV_per_atom": 0, "magnetic_order": "none"}, "notes_on_the_results": {"notes": ["The plasma frequency is 6.20 eV along c, 5.94 along a and 4.93 along b, with a root mean square of 5.72. On their own k-mesh, these sums have 0.43 states per eV and atom at the Fermi level.", "The resistivity times λ is 7.48 × 10⁻¹⁶ Ω m² along c, 7.97 along a and 11.5 along b, with a harmonic mean of 8.67."]}, "run_times": {"this_property": ["r²SCAN single point with band energies, 3 runs (4 atoms, 1,200 k-points): from 12 s (bands at 320 k-points) to 30 s (bands at 808 k-points) on 4 vCPUs (AMD EPYC), summing to 64 s.", "BoltzTraP2, band interpolation and Boltzmann transport, 2 runs (4 atoms, 4 bands): 13 s (288 irreducible k-points) and 13 s (808 irreducible k-points) on 4 vCPUs (AMD EPYC).", "Together these used 6.0 vCPU-minutes."]}}